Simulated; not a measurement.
{"material": "Fdd2 Ba₃P₄(100) on Pa-3 ZnSe₂(100)", "family": "junctions of semiconductors and insulators", "design": {"substrate": "ZnSe2", "film": "Ba3P4", "fit": 1}, "method": "One abrupt interface between two stoichiometric slabs in vacuum, at 0 K, with the film strained to the substrate. Indices are on the axes of each space group's standard setting. Each crystal was relaxed beforehand in r²SCAN+rVV10 in VASP. The learned potential PET-MAD ranked its faces and endings, and with D3 chose the arrangement, and but for magnetic metals and some other magnets set the film's thinning and inner displacements and each slab's far face, which DFT holds as they are. r²SCAN+rVV10 in our DFT code (PAW, 480 eV, dipole correction) relaxed up to 6 Å on each side of the interface, and the same atoms of each slab alone, for up to three pairs of endings. The values are those of the pair with the highest work of separation less the cost of its two cuts, which is the potential's less what the bare slabs gain in DFT. That pair's bare film is then compared, by its shape, with a table, made once beforehand, of the substrates that this library's calculations relaxed for the same cut of its face. Here the most like of them lies clearly above the lowest in a cell that tiles this one, of those with no more paired anions. So the film is also started from that lowest slab, strained to fit, and relaxed and run in the same way as the search's. It ends 0.37 J/m² lower, so the work of separation, the film's bare levels and the dipole are that film's. The field that carries the film's band edges to the interface in the joined cell is still fitted with the search's own film. Band edges are those of the unstrained bulk crystals in HSE06, plus any spin–orbit shift, lined up by the atoms' potentials in each slab's middle, and followed to the interface along any field there. The spin–orbit shifts of ZnSe₂ and Ba₃P₄ are from r²SCAN in VASP.", "check_against_measurements": {"summary": "The valence offsets were compared with published measurements on 103 pairs, whatever face was measured, and the conduction offsets on 40, many of them derived from measured gaps. They were 0.91 and 0.93 eV off (root mean square). Half of the valence offsets were within 0.38 eV, but 19 missed by over 1 eV, and the worst by 3.9 eV. Sorted afterwards, those with a face that is said to be made neutral by a partly filled plane, or with a warning of a field, did no better than predicting no change, and those with a gap of over 6 eV were about 1.2 eV off. The work and the dipole are unchecked. About a fifth of the library was added after this comparison: most of its magnets, ordered alloys and semimetals, every crystal of over 24 atoms, and those with Pr, Nd or a noble gas.", "properties": {"valence offset": {"bar": "missed, with a mean error in a change of 0.92 eV, against a bar of 0.35 and 1.76 for predicting no change", "least_change_taken_as_resolved": "0.95 eV"}, "conduction offset": {"bar": "missed, with a mean error in a change of 0.70 eV, against a bar of 0.35 and 1.42 for predicting no change", "least_change_taken_as_resolved": "0.95 eV"}}}, "known_limit": "Our DFT code often warns that a k-mesh, which is shifted off Γ, lacks the crystal's symmetry. For 107 bulk crystals with that warning, the HSE06 gaps were within 0.1 eV of VASP's. Its effect on the slabs is untested.", "warnings": ["Nothing tests how far the two crystals would react in time, or whether this interface could be grown. Other faces, endings or oxygen contents can give very different values."], "caution": "Some of these results are doubtful; see the notes after them.", "substrate": {"formula": "ZnSe2", "space_group": "Pa-3", "lattice_lengths_A": [6.28, 6.28, 6.28], "face": "(100)", "cells_in_the_ending": 1, "outer_planes_before_relaxing": "Se₂, Zn₂ at 0.7 Å, Se₂ at 1.4 Å", "on_the_relaxed_bare_face": "each element's outermost atom lies at a depth of 0.0 Å for Se and 1.0 Å for Zn", "hse06_gap_eV": 1.65, "r2scan_rvv10_gap_without_spin_orbit_coupling_eV": 1.12, "spin_orbit_coupling_included": true, "bare_ionisation_energy_eV": 5.35, "bare_electron_affinity_eV": 3.7}, "film": {"formula": "Ba3P4", "space_group": "Fdd2", "lattice_lengths_A": [14.824, 18.217, 6.184], "face": "(100)", "cells_in_the_ending": 1, "outer_planes_before_relaxing": "P, P at 1.1 Å, Ba₃ at 2.3 Å (the cut goes through a plane of P₂, and leaves it partly filled, with P)", "on_the_relaxed_bare_face": "each element's outermost atom lies at a depth of 0.0 Å for P and 0.9 Å for Ba", "note": "The lattice lengths are the unstrained crystal's, and the bare levels the strained film's.", "hse06_gap_eV": 1.07, "r2scan_rvv10_gap_without_spin_orbit_coupling_eV": 0.64, "spin_orbit_coupling_included": true, "bare_ionisation_energy_eV": 3.27, "bare_electron_affinity_eV": 2.2}, "fit": "2 cells of Ba₃P₄(100) on 3 of ZnSe₂(100), with [001] along [010], in 118.3 Å² and 228 atoms; the film is strained by +3.4% and +1.6% in the plane and −1.6% along its normal", "values": {"valence_offset_eV": 0.14, "conduction_offset_eV": -0.44, "work_of_separation_J_per_m2": 0.71, "shortest_distance_across_A": 2.34, "interface_dipole_eV": -1.95, "alignment": "between types I and II, as the two valence edges are nearly level"}, "standard_errors": {"valence_offset_eV": 0.05, "conduction_offset_eV": 0.05, "interface_dipole_eV": 0.05}, "definitions": {"valence_offset_eV": "The film's valence edge less the substrate's.", "conduction_offset_eV": "The film's conduction edge less the substrate's.", "work_of_separation_J_per_m2": "The energy to part the interface into two relaxed slabs, with the film still strained.", "shortest_distance_across_A": "The shortest distance between an atom of the substrate and one of the film.", "interface_dipole_eV": "How far joining raises the film's levels against the substrate's, from where a common vacuum level puts them.", "standard_errors": "Rough allowances for tied endings, a field in a slab, charge in r²SCAN's bands or a semimetal's gap on the k-mesh. They aren't statistical, and leave out the method's own error."}, "search": ["the learned potential PET-MAD, with D3's dispersion, relaxed 32 placings, and has a work of separation of 0.94 J/m² for this one, against its own bare slabs", "ZnSe₂ ends, before relaxing and in one cell of its face, in Se₂, Zn₂ at 0.7 Å, Se₂ at 1.4 Å", "Ba₃P₄ ends, before relaxing and in one cell of its face, in P, P at 1.1 Å, Ba₃ at 2.3 Å (the cut goes through a plane of P₂, and leaves it partly filled, with P)"], "other_endings": [], "bonding": "shortest distance across 2.34 Å (P–Se, the film's atom first); contacts within 1.17 times their covalent radii and 0.7 Å of both atoms' shortest: P–Se 1.7 per nm² at 2.34–2.56 Å, P–Zn 1.7 per nm² at 2.37–2.39 Å, Ba–Se 7.6 per nm² at 3.08–3.58 Å", "structure": {"cell_A": [[6.28, 0.0, 0.0], [0.0, 18.84, 0.0], [0.0, 0.0, 60.48]], "symbols": "Se Se Zn Zn Se Se Se Se Zn Zn Se Se Se Se Zn Zn Se Se Se Se Zn Zn Se Se Se Se Zn Zn Se Se Se Se Zn Zn Se Se Se Se Zn Zn Se Se Se Se Zn Zn Se Se Se Se Zn Zn Se Se Se Se Zn Zn Se Se Se Se Zn Zn Se Se Se Se Zn Zn Se Se Se Se Zn Zn Se Se Se Se Zn Zn Se Se Se Se Zn Zn Se Se Se Se Zn Zn Se Se Se Se Zn Zn Se Se Se Se Zn Zn Se Se Se Se Zn Zn Se Se Se Se Zn Zn Se Se Se Se Zn Zn Se Se Se Se Zn Zn Se Se Se Se Zn Zn Se Se Se Se Zn Zn Se Se P P Ba Ba Ba P P P P Ba Ba Ba P P P P Ba Ba Ba P P P P Ba Ba Ba P P P P Ba Ba Ba P P P P Ba Ba Ba P P P P Ba Ba Ba P P P P Ba Ba Ba P P P P Ba Ba Ba P P P P Ba Ba Ba P P P P Ba Ba Ba P P P P Ba Ba Ba P P", "substrate_atoms": 144, "positions_from_the_learned_potential_A": [[3.84, 3.96, 6.78], [5.58, 0.82, 6.79], [6.07, 3.19, 7.75], [3.36, 0.04, 7.75], [2.44, 2.52, 8.07], [0.7, 5.67, 8.07], [3.85, 5.58, 10.06], [5.58, 2.44, 10.06], [0.07, 18.81, 10.58], [3.08, 3.11, 10.58], [2.45, 0.69, 11.36], [0.69, 3.83, 11.37], [3.82, 3.82, 13.12], [5.6, 0.68, 13.12], [0.0, 3.14, 13.8], [3.14, 0.0, 13.8], [2.46, 2.46, 14.49], [0.68, 5.6, 14.49], [3.82, 5.6, 16.26], [5.6, 2.46, 16.26], [0.0, 0.0, 16.94], [3.14, 3.14, 16.94], [2.46, 0.68, 17.63], [0.68, 3.82, 17.63], [3.82, 3.82, 19.4], [5.6, 0.68, 19.4], [0.0, 3.14, 20.08], [3.14, 0.0, 20.08], [2.46, 2.46, 20.77], [0.68, 5.6, 20.77], [3.82, 5.6, 22.54], [5.6, 2.46, 22.54], [0.0, 0.0, 23.22], [3.14, 3.14, 23.22], [2.46, 0.68, 23.91], [0.68, 3.82, 23.91], [3.8, 3.86, 25.69], [5.52, 0.68, 25.65], [6.22, 3.1, 26.31], [3.09, 0.02, 26.33], [2.41, 2.49, 27.03], [0.71, 5.53, 26.86], [3.66, 5.72, 28.8], [5.46, 2.51, 28.78], [6.23, 0.16, 29.29], [3.02, 3.15, 29.44], [2.25, 0.77, 30.21], [0.59, 3.89, 30.16], [3.84, 10.24, 6.78], [5.58, 7.1, 6.79], [6.07, 9.47, 7.75], [3.36, 6.32, 7.75], [2.44, 8.8, 8.07], [0.7, 11.95, 8.07], [3.85, 11.86, 10.06], [5.58, 8.72, 10.06], [0.07, 6.25, 10.58], [3.08, 9.39, 10.58], [2.45, 6.97, 11.36], [0.69, 10.11, 11.37], [3.82, 10.1, 13.12], [5.6, 6.96, 13.12], [0.0, 9.42, 13.8], [3.14, 6.28, 13.8], [2.46, 8.74, 14.49], [0.68, 11.88, 14.49], [3.82, 11.88, 16.26], [5.6, 8.74, 16.26], [0.0, 6.28, 16.94], [3.14, 9.42, 16.94], [2.46, 6.96, 17.63], [0.68, 10.1, 17.63], [3.82, 10.1, 19.4], [5.6, 6.96, 19.4], [0.0, 9.42, 20.08], [3.14, 6.28, 20.08], [2.46, 8.74, 20.77], [0.68, 11.88, 20.77], [3.82, 11.88, 22.54], [5.6, 8.74, 22.54], [0.0, 6.28, 23.22], [3.14, 9.42, 23.22], [2.46, 6.96, 23.91], [0.68, 10.1, 23.91], [3.9, 10.12, 25.67], [5.59, 6.97, 25.62], [0.03, 9.4, 26.35], [3.16, 6.37, 26.34], [2.48, 8.79, 26.99], [0.83, 11.84, 27.08], [3.82, 11.71, 29.22], [5.93, 8.48, 28.79], [6.08, 6.01, 29.08], [3.62, 9.27, 29.15], [2.85, 7.29, 30.44], [0.43, 9.91, 30.66], [3.84, 16.52, 6.78], [5.58, 13.38, 6.79], [6.07, 15.75, 7.75], [3.36, 12.6, 7.75], [2.44, 15.08, 8.07], [0.7, 18.23, 8.07], [3.85, 18.14, 10.06], [5.58, 15.0, 10.06], [0.07, 12.53, 10.58], [3.08, 15.67, 10.58], [2.45, 13.25, 11.36], [0.69, 16.39, 11.37], [3.82, 16.38, 13.12], [5.6, 13.24, 13.12], [0.0, 15.7, 13.8], [3.14, 12.56, 13.8], [2.46, 15.02, 14.49], [0.68, 18.16, 14.49], [3.82, 18.16, 16.26], [5.6, 15.02, 16.26], [0.0, 12.56, 16.94], [3.14, 15.7, 16.94], [2.46, 13.24, 17.63], [0.68, 16.38, 17.63], [3.82, 16.38, 19.4], [5.6, 13.24, 19.4], [0.0, 15.7, 20.08], [3.14, 12.56, 20.08], [2.46, 15.02, 20.77], [0.68, 18.16, 20.77], [3.82, 18.16, 22.54], [5.6, 15.02, 22.54], [0.0, 12.56, 23.22], [3.14, 15.7, 23.22], [2.46, 13.24, 23.91], [0.68, 16.38, 23.91], [3.82, 16.36, 25.71], [5.62, 13.28, 25.89], [6.26, 15.77, 26.45], [3.41, 12.4, 26.83], [2.45, 14.93, 27.02], [0.64, 18.21, 27.02], [3.57, 18.2, 28.83], [5.76, 15.34, 29.1], [6.26, 12.0, 29.37], [3.35, 15.73, 29.11], [2.8, 14.64, 31.18], [6.26, 16.99, 30.8], [5.87, 18.16, 53.7], [6.12, 16.39, 52.52], [6.04, 13.57, 51.5], [3.01, 17.2, 52.4], [6.0, 0.6, 51.05], [5.4, 16.42, 50.3], [2.78, 1.13, 50.29], [3.74, 14.97, 49.85], [4.09, 2.47, 49.07], [0.97, 15.1, 48.02], [0.92, 2.49, 47.96], [4.08, 18.17, 47.9], [0.85, 11.93, 46.81], [1.05, 18.02, 46.58], [5.76, 13.31, 45.69], [2.42, 16.65, 45.46], [2.51, 13.46, 44.37], [5.63, 16.61, 44.31], [2.51, 0.92, 44.26], [2.43, 16.57, 43.17], [5.76, 1.08, 42.94], [1.05, 15.2, 42.05], [0.86, 2.44, 41.81], [4.08, 15.05, 40.73], [4.06, 2.49, 40.67], [0.94, 18.17, 40.61], [3.99, 11.93, 39.52], [4.19, 18.02, 39.29], [2.62, 13.31, 38.4], [5.56, 16.65, 38.17], [5.53, 13.44, 37.01], [2.48, 16.75, 37.01], [5.69, 0.9, 36.92], [5.56, 16.62, 35.89], [2.51, 0.91, 35.5], [4.16, 15.34, 34.72], [4.0, 2.44, 34.77], [0.98, 15.03, 33.71], [1.15, 2.77, 33.27], [3.78, 18.04, 32.78], [1.48, 11.73, 32.53], [0.85, 13.34, 31.14], [2.73, 8.75, 53.7], [2.99, 6.97, 52.52], [2.9, 4.15, 51.5], [6.15, 7.78, 52.4], [2.86, 10.02, 51.05], [2.26, 7.0, 50.3], [5.92, 10.55, 50.29], [0.6, 5.55, 49.85], [0.95, 11.89, 49.07], [4.11, 5.68, 48.02], [4.06, 11.91, 47.96], [0.94, 8.75, 47.9], [3.99, 2.51, 46.81], [4.19, 8.6, 46.58], [2.62, 3.89, 45.69], [5.56, 7.23, 45.46], [5.65, 4.04, 44.37], [2.49, 7.19, 44.31], [5.65, 10.34, 44.26], [5.56, 7.15, 43.17], [2.62, 10.5, 42.94], [4.19, 5.79, 42.05], [4.0, 11.86, 41.81], [0.94, 5.63, 40.73], [0.92, 11.91, 40.67], [4.08, 8.75, 40.61], [0.85, 2.51, 39.52], [1.05, 8.6, 39.29], [5.76, 3.89, 38.4], [2.42, 7.23, 38.17], [2.51, 3.99, 37.13], [5.64, 7.26, 37.04], [2.51, 10.39, 36.92], [2.51, 7.14, 35.94], [5.46, 10.32, 35.2], [1.14, 5.83, 34.76], [0.77, 11.83, 34.64], [4.34, 5.71, 33.64], [4.55, 12.12, 32.51], [1.35, 8.76, 33.37], [4.36, 2.33, 32.62], [3.46, 3.97, 31.56]], "relaxed_positions_A": [[3.84, 3.96, 6.78], [5.58, 0.82, 6.79], [6.07, 3.19, 7.75], [3.36, 0.04, 7.75], [2.44, 2.52, 8.07], [0.7, 5.67, 8.07], [3.85, 5.58, 10.06], [5.58, 2.44, 10.06], [0.07, 18.81, 10.58], [3.08, 3.11, 10.58], [2.45, 0.69, 11.36], [0.69, 3.83, 11.37], [3.82, 3.82, 13.12], [5.6, 0.68, 13.12], [0.0, 3.14, 13.8], [3.14, 0.0, 13.8], [2.46, 2.46, 14.49], [0.68, 5.6, 14.49], [3.82, 5.6, 16.26], [5.6, 2.46, 16.26], [0.0, 0.0, 16.94], [3.14, 3.14, 16.94], [2.46, 0.68, 17.63], [0.68, 3.82, 17.63], [3.82, 3.82, 19.4], [5.6, 0.68, 19.4], [0.0, 3.14, 20.08], [3.14, 0.0, 20.08], [2.46, 2.46, 20.77], [0.68, 5.6, 20.77], [3.82, 5.6, 22.54], [5.6, 2.46, 22.54], [0.0, 0.0, 23.22], [3.14, 3.14, 23.22], [2.46, 0.68, 23.91], [0.68, 3.82, 23.91], [3.82, 3.88, 25.87], [5.55, 0.71, 25.68], [6.04, 2.99, 26.82], [3.12, 0.04, 26.32], [2.38, 2.47, 27.12], [0.71, 5.47, 26.99], [3.65, 6.03, 29.09], [5.7, 2.41, 29.24], [6.09, 0.01, 29.24], [3.29, 2.59, 29.42], [2.37, 0.43, 30.18], [0.61, 5.32, 31.32], [3.84, 10.24, 6.78], [5.58, 7.1, 6.79], [6.07, 9.47, 7.75], [3.36, 6.32, 7.75], [2.44, 8.8, 8.07], [0.7, 11.95, 8.07], [3.85, 11.86, 10.06], [5.58, 8.72, 10.06], [0.07, 6.25, 10.58], [3.08, 9.39, 10.58], [2.45, 6.97, 11.36], [0.69, 10.11, 11.37], [3.82, 10.1, 13.12], [5.6, 6.96, 13.12], [0.0, 9.42, 13.8], [3.14, 6.28, 13.8], [2.46, 8.74, 14.49], [0.68, 11.88, 14.49], [3.82, 11.88, 16.26], [5.6, 8.74, 16.26], [0.0, 6.28, 16.94], [3.14, 9.42, 16.94], [2.46, 6.96, 17.63], [0.68, 10.1, 17.63], [3.82, 10.1, 19.4], [5.6, 6.96, 19.4], [0.0, 9.42, 20.08], [3.14, 6.28, 20.08], [2.46, 8.74, 20.77], [0.68, 11.88, 20.77], [3.82, 11.88, 22.54], [5.6, 8.74, 22.54], [0.0, 6.28, 23.22], [3.14, 9.42, 23.22], [2.46, 6.96, 23.91], [0.68, 10.1, 23.91], [3.95, 10.12, 25.61], [5.62, 6.91, 25.68], [0.05, 9.43, 26.29], [3.19, 6.41, 26.44], [2.53, 8.83, 27.0], [0.86, 11.87, 27.01], [3.91, 11.9, 29.04], [6.05, 8.56, 28.64], [6.09, 6.05, 29.18], [3.76, 9.5, 29.08], [3.5, 7.74, 30.8], [0.57, 10.0, 30.38], [3.84, 16.52, 6.78], [5.58, 13.38, 6.79], [6.07, 15.75, 7.75], [3.36, 12.6, 7.75], [2.44, 15.08, 8.07], [0.7, 18.23, 8.07], [3.85, 18.14, 10.06], [5.58, 15.0, 10.06], [0.07, 12.53, 10.58], [3.08, 15.67, 10.58], [2.45, 13.25, 11.36], [0.69, 16.39, 11.37], [3.82, 16.38, 13.12], [5.6, 13.24, 13.12], [0.0, 15.7, 13.8], [3.14, 12.56, 13.8], [2.46, 15.02, 14.49], [0.68, 18.16, 14.49], [3.82, 18.16, 16.26], [5.6, 15.02, 16.26], [0.0, 12.56, 16.94], [3.14, 15.7, 16.94], [2.46, 13.24, 17.63], [0.68, 16.38, 17.63], [3.82, 16.38, 19.4], [5.6, 13.24, 19.4], [0.0, 15.7, 20.08], [3.14, 12.56, 20.08], [2.46, 15.02, 20.77], [0.68, 18.16, 20.77], [3.82, 18.16, 22.54], [5.6, 15.02, 22.54], [0.0, 12.56, 23.22], [3.14, 15.7, 23.22], [2.46, 13.24, 23.91], [0.68, 16.38, 23.91], [3.85, 16.34, 25.67], [5.68, 13.3, 25.79], [6.25, 15.77, 26.48], [3.42, 12.46, 26.62], [2.47, 14.9, 26.97], [0.66, 18.17, 26.99], [3.6, 17.97, 28.66], [5.81, 15.21, 29.08], [6.37, 12.19, 29.3], [3.38, 15.51, 29.13], [2.85, 14.63, 31.31], [6.16, 16.91, 30.84], [5.59, 18.22, 53.66], [5.85, 16.45, 52.49], [5.76, 13.63, 51.47], [2.73, 17.25, 52.36], [5.73, 0.66, 51.02], [5.13, 16.48, 50.27], [2.51, 1.19, 50.26], [3.46, 15.03, 49.82], [3.82, 2.53, 49.03], [0.69, 15.15, 47.98], [0.64, 2.54, 47.93], [3.81, 18.22, 47.87], [0.57, 11.99, 46.78], [0.77, 18.07, 46.55], [5.49, 13.37, 45.66], [2.14, 16.7, 45.43], [2.24, 13.51, 44.34], [5.35, 16.67, 44.28], [2.24, 0.98, 44.22], [2.15, 16.63, 43.14], [5.48, 1.13, 42.9], [0.77, 15.26, 42.01], [0.58, 2.49, 41.78], [3.8, 15.11, 40.69], [3.78, 2.54, 40.64], [0.67, 18.22, 40.58], [3.71, 11.99, 39.48], [3.91, 18.07, 39.25], [2.35, 13.37, 38.37], [5.28, 16.7, 38.14], [5.23, 13.49, 36.96], [2.21, 16.75, 37.0], [5.34, 0.97, 36.91], [5.32, 16.68, 35.86], [2.14, 1.04, 35.47], [3.91, 15.41, 34.71], [3.66, 2.44, 34.64], [0.75, 15.07, 33.65], [0.43, 2.66, 33.14], [3.67, 18.07, 32.92], [1.51, 11.56, 32.72], [1.03, 13.15, 31.27], [2.45, 8.8, 53.66], [2.71, 7.03, 52.49], [2.62, 4.21, 51.47], [5.87, 7.83, 52.36], [2.59, 10.08, 51.02], [1.99, 7.06, 50.27], [5.65, 10.61, 50.26], [0.32, 5.61, 49.82], [0.68, 11.95, 49.03], [3.83, 5.73, 47.98], [3.78, 11.96, 47.93], [0.67, 8.8, 47.87], [3.71, 2.57, 46.78], [3.91, 8.65, 46.55], [2.35, 3.95, 45.66], [5.28, 7.28, 45.43], [5.38, 4.09, 44.34], [2.21, 7.25, 44.28], [5.38, 10.4, 44.22], [5.29, 7.21, 43.14], [2.34, 10.55, 42.9], [3.91, 5.84, 42.01], [3.72, 11.91, 41.78], [0.66, 5.69, 40.69], [0.64, 11.96, 40.64], [3.81, 8.8, 40.58], [0.57, 2.57, 39.48], [0.77, 8.65, 39.25], [5.49, 3.95, 38.37], [2.14, 7.28, 38.14], [2.22, 4.05, 37.1], [5.38, 7.34, 36.95], [2.21, 10.41, 36.74], [2.21, 7.11, 35.86], [5.39, 10.27, 35.17], [0.82, 5.74, 34.81], [0.44, 11.97, 34.63], [3.97, 5.61, 33.53], [4.53, 11.94, 32.31], [0.87, 8.34, 32.96], [3.43, 2.41, 32.46], [2.87, 4.12, 31.19]], "largest_force_eV_per_A": 0.046}, "notes_on_the_results": {"warnings": ["The slab of Ba₃P₄ carries a field, by which its levels are put 0.35 eV higher at the interface than in its middle. The values are less sure for that.", "Alone, the slab of Ba₃P₄ has states deep in its gap, as a face that isn't fully reconstructed does. Its bare levels, the dipole and the work may therefore be far from a real surface's, and so may the line-up where the crystals hardly bond.", "The joined cell has next to no gap in r²SCAN, so the offsets depend on how the states there are filled.", "The joined cell has rearranged, moving an atom of Se in ZnSe₂ by 1.9 Å and an atom of P in Ba₃P₄ by 1.8 Å, and another search could end elsewhere.", "The crystals have begun to react or mix, and the values include that. These atoms have lost at least half of their shortest bonds to their own crystal, and are bonded to the other: 2 Se of ZnSe₂ (from Zn to P).", "Alone, the slab of Ba₃P₄ has rearranged, moving an atom of P by 2.4 Å. Its bare levels are that slab's, and the work is measured against it.", "The joined cell is the search's own, and wasn't started again from the lower bare film, so it may not be the lowest. A lower one would have a higher work, and could have another line-up and dipole.", "The comparison with measurements had each search's own bare slabs and joined cell, so it doesn't test a work that is found this way."]}, "run_times": ["structure search with the learned potential PET-MAD and D3 (228 atoms): 699 s on 16 vCPUs (AMD EPYC).", "r²SCAN+rVV10 potentials and edges of a bulk crystal in our DFT code, 2 runs (12 to 14 atoms): 4 to 18 s each on 16 vCPUs (AMD EPYC, Intel Xeon).", "HSE06 band edges of a bulk crystal in our DFT code, 2 runs (12 to 14 atoms): 19 to 35 s each on 16 vCPUs (AMD EPYC, Intel Xeon).", "r²SCAN+rVV10 relaxation of a slab in our DFT code, 2 runs (228 atoms): 555 to 3,693 s each on 60 vCPUs (AMD EPYC).", "r²SCAN+rVV10 single point of a slab in our DFT code (228 atoms): 285 s on 60 vCPUs (AMD EPYC).", "r²SCAN+rVV10 relaxation of a slab in our DFT code, 2 runs (84 to 144 atoms): 263 to 383 s each on 16 vCPUs (AMD EPYC, Intel Xeon).", "r²SCAN+rVV10 single point of a slab in our DFT code, 2 runs (84 to 144 atoms): 57 to 313 s each on 16 vCPUs (AMD EPYC, Intel Xeon).", "r²SCAN+rVV10 relaxation of the film that starts from the table's slab in our DFT code (84 atoms): 421 s on 16 vCPUs (Intel Xeon).", "r²SCAN+rVV10 single point of the film that starts from the table's slab in our DFT code (84 atoms): 74 s on 16 vCPUs (Intel Xeon).", "HSE06 band edges of ZnSe₂, at listed points and over the zone, in our DFT code (12 atoms): 25 s on 16 vCPUs (AMD EPYC).", "HSE06 band edges of Ba₃P₄, at listed points and over the zone, in our DFT code (14 atoms): 31 s on 16 vCPUs (AMD EPYC)."]}